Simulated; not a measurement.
{"material": "Aea2 Si₂CN₄(100) on Fm-3m LiI(110)", "family": "junctions of semiconductors and insulators", "design": {"substrate": "LiI", "film": "Si2CN4", "fit": 1}, "method": "One abrupt interface between two stoichiometric slabs in vacuum, at 0 K, with the film strained to the substrate. Indices are on the axes of each space group's standard setting. Each crystal was relaxed beforehand in r²SCAN+rVV10 in VASP. The learned potential PET-MAD ranked its faces and endings, and with D3 chose the arrangement, and but for magnetic metals and some other magnets set the film's thinning and inner displacements and each slab's far face, which DFT holds as they are. r²SCAN+rVV10 in our DFT code (PAW, 480 eV, dipole correction) relaxed up to 6 Å on each side of the interface, and the same atoms of each slab alone, for up to three pairs of endings. The values are those of the pair with the highest work of separation less the cost of its two cuts, which is the potential's less what the bare slabs gain in DFT. Band edges are those of the unstrained bulk crystals in HSE06, plus any spin–orbit shift from r²SCAN in VASP, lined up by the atoms' potentials in each slab's middle, and followed to the interface along any field there.", "check_against_measurements": {"summary": "The valence offsets were compared with published measurements on 103 pairs, whatever face was measured, and the conduction offsets on 40, many of them derived from measured gaps. They were 0.91 and 0.93 eV off (root mean square). Half of the valence offsets were within 0.38 eV, but 19 missed by over 1 eV, and the worst by 3.9 eV. Sorted afterwards, those with a face that is said to be made neutral by a partly filled plane, or with a warning of a field, did no better than predicting no change, and those with a gap of over 6 eV were about 1.2 eV off. The work and the dipole are unchecked. About a fifth of the library was added after this comparison: most of its magnets, ordered alloys and semimetals, every crystal of over 24 atoms, and those with Pr, Nd or a noble gas.", "properties": {"valence offset": {"bar": "missed, with a mean error in a change of 0.92 eV, against a bar of 0.35 and 1.76 for predicting no change", "least_change_taken_as_resolved": "0.95 eV"}, "conduction offset": {"bar": "missed, with a mean error in a change of 0.70 eV, against a bar of 0.35 and 1.42 for predicting no change", "least_change_taken_as_resolved": "0.95 eV"}}}, "known_limit": "Our DFT code often warns that a k-mesh, which is shifted off Γ, lacks the crystal's symmetry. For 107 bulk crystals with that warning, the HSE06 gaps were within 0.1 eV of VASP's. Its effect on the slabs is untested.", "warnings": ["Nothing tests how far the two crystals would react in time, or whether this interface could be grown. Other faces, endings or oxygen contents can give very different values."], "caution": "Some of these results are doubtful; see the notes after them.", "substrate": {"formula": "LiI", "space_group": "Fm-3m", "lattice_lengths_A": [5.97, 5.97, 5.97], "face": "(110)", "cells_in_the_ending": 1, "outer_planes_before_relaxing": "LiI, LiI at 2.1 Å", "on_the_relaxed_bare_face": "each element's outermost atom lies at a depth of 0.0 Å for I and 0.4 Å for Li", "hse06_gap_eV": 4.96, "r2scan_rvv10_gap_without_spin_orbit_coupling_eV": 4.96, "spin_orbit_coupling_included": true, "bare_ionisation_energy_eV": 6.29, "bare_electron_affinity_eV": 1.33}, "film": {"formula": "Si2CN4", "space_group": "Aea2", "lattice_lengths_A": [5.447, 13.937, 4.835], "face": "(100)", "cells_in_the_ending": 1, "outer_planes_before_relaxing": "SiN, CN₂ at 0.7 Å, SiN at 1.3 Å, SiN at 2.8 Å", "on_the_relaxed_bare_face": "each element's outermost atom lies at a depth of 0.0 Å for N, 0.3 Å for C and 0.4 Å for Si", "note": "The lattice lengths are the unstrained crystal's, and the bare levels the strained film's.", "hse06_gap_eV": 5.77, "r2scan_rvv10_gap_without_spin_orbit_coupling_eV": 4.9, "spin_orbit_coupling_included": false, "bare_ionisation_energy_eV": 7.71, "bare_electron_affinity_eV": 1.94}, "fit": "3 cells of Si₂CN₄(100) on 4 of LiI(110), with [01-1] along [1-1-2], in 100.8 Å² and 219 atoms; the film is strained by +0.8% and −1.1% in the plane and +0.4% along its normal", "values": {"valence_offset_eV": -1.42, "conduction_offset_eV": -0.61, "work_of_separation_J_per_m2": 0.51, "shortest_distance_across_A": 1.96, "interface_dipole_eV": -0.01, "alignment": "staggered (type II), with the lower conduction edge in Si₂CN₄ and the higher valence edge in LiI"}, "standard_errors": {}, "definitions": {"valence_offset_eV": "The film's valence edge less the substrate's.", "conduction_offset_eV": "The film's conduction edge less the substrate's.", "work_of_separation_J_per_m2": "The energy to part the interface into two relaxed slabs, with the film still strained.", "shortest_distance_across_A": "The shortest distance between an atom of the substrate and one of the film.", "interface_dipole_eV": "How far joining raises the film's levels against the substrate's, from where a common vacuum level puts them."}, "search": ["the learned potential PET-MAD, with D3's dispersion, relaxed 32 placings, and has a work of separation of 0.54 J/m² for this one", "LiI ends, before relaxing and in one cell of its face, in LiI, LiI at 2.1 Å", "Si₂CN₄ ends, before relaxing and in one cell of its face, in SiN, CN₂ at 0.7 Å, SiN at 1.3 Å, SiN at 2.8 Å"], "other_endings": [], "bonding": "shortest distance across 1.96 Å (N–Li, the film's atom first); contacts within 1.17 times their covalent radii and 0.7 Å of both atoms' shortest: N–Li 5.0 per nm² at 1.96–2.16 Å, Si–I 2.0 per nm² at 2.50–2.54 Å, Si–Li 1.0 per nm² at 2.68 Å", "structure": {"cell_A": [[4.222, 5.97, 0.0], [-12.665, 5.97, 0.0], [0.0, 0.0, 50.4]], "symbols": "Li I Li I Li I Li I Li I Li I Li I Li I Li I Li I Li I Li I Li I Li I Li I Li I Li I Li I Li I Li I Li I Li I Li I Li I Li I Li I Li I Li I Li I Li I Li I Li I Li I Li I Li I Li I N Si N C N Si N N Si N C N Si N N Si N C N Si N N Si N C N Si N N Si N C N Si N N Si N C N Si N N Si N C N Si N N Si N C N Si N N Si N C N Si N N Si N C N Si N N Si N C N Si N N Si N C N Si N N Si N C N Si N N Si N C N Si N N Si N C N Si N N Si N C N Si N N Si N C N Si N N Si N C N Si N N Si N C N Si N N Si N C N Si N N Si N C N Si N", "substrate_atoms": 72, "positions_from_the_learned_potential_A": [[-8.44, 5.98, 7.33], [-8.44, 8.96, 6.9], [-6.32, 8.96, 8.82], [-6.33, 5.97, 9.11], [-8.44, 5.97, 11.24], [-8.44, 8.95, 11.15], [-6.33, 8.96, 13.24], [-6.33, 5.97, 13.24], [-8.44, 5.97, 15.35], [-8.44, 8.96, 15.35], [-6.33, 8.96, 17.46], [-6.33, 5.97, 17.46], [-8.41, 6.09, 19.59], [-8.37, 8.98, 19.61], [-5.96, 9.16, 21.61], [-6.16, 6.25, 21.88], [-9.6, 6.27, 24.48], [-8.71, 9.98, 24.05], [-4.22, 5.98, 7.33], [-4.21, 8.96, 6.9], [-6.32, 2.99, 8.82], [-2.11, 5.97, 9.11], [-4.22, 5.97, 11.24], [-4.22, 8.95, 11.15], [-2.11, 8.96, 13.24], [-2.11, 5.97, 13.24], [-4.22, 5.97, 15.35], [-4.22, 8.96, 15.35], [-6.33, 2.99, 17.46], [-2.11, 5.97, 17.46], [-4.14, 5.92, 19.88], [-4.17, 8.97, 19.47], [-6.62, 3.48, 21.56], [-2.15, 5.66, 21.84], [-5.41, 4.95, 24.52], [-4.19, 9.62, 23.7], [0.0, 0.01, 7.33], [0.01, 2.99, 6.9], [-10.54, 8.96, 8.82], [-10.55, 5.97, 9.11], [0.0, 0.0, 11.24], [-0.0, 2.98, 11.15], [2.11, 2.99, 13.24], [-10.55, 5.97, 13.24], [0.0, 0.0, 15.35], [-0.0, 2.99, 15.35], [2.11, 2.99, 17.46], [-10.55, 5.97, 17.46], [-8.43, 11.92, 19.59], [-0.03, 2.95, 19.42], [1.93, 2.96, 21.46], [-10.46, 6.08, 21.51], [2.43, 6.49, 24.17], [0.07, 2.47, 23.65], [0.0, 5.98, 7.33], [-4.21, 2.99, 6.9], [-2.1, 2.99, 8.82], [2.11, 5.97, 9.11], [0.0, 5.97, 11.24], [-4.22, 2.98, 11.15], [-2.11, 2.99, 13.24], [2.11, 5.97, 13.24], [0.0, 5.97, 15.35], [-4.22, 2.99, 15.35], [-2.11, 2.99, 17.46], [2.11, 5.97, 17.46], [-0.25, 5.97, 19.73], [-4.32, 2.98, 19.67], [-1.89, 2.91, 21.52], [2.0, 5.86, 21.37], [-0.01, 4.98, 24.41], [-4.05, 2.11, 23.76], [-1.18, 6.7, 43.5], [-0.56, 5.29, 43.04], [-1.33, 3.82, 43.16], [-2.46, 3.35, 43.13], [-3.51, 2.8, 43.12], [-0.67, 7.94, 42.52], [0.93, 5.18, 42.24], [-0.25, 7.36, 40.91], [1.01, 6.18, 40.8], [-1.69, 0.94, 40.67], [-3.61, 5.65, 40.31], [-2.68, 6.33, 39.97], [-1.43, 7.45, 39.66], [0.75, 5.06, 39.5], [-0.65, 7.06, 38.17], [0.01, 5.49, 38.0], [-1.26, 4.46, 37.62], [-2.14, 3.66, 37.45], [-2.98, 2.81, 37.28], [-4.53, 2.23, 36.94], [1.24, 5.38, 36.78], [-0.18, 7.38, 35.42], [1.09, 6.22, 35.27], [-1.58, 0.83, 34.92], [-3.56, 5.66, 34.75], [-2.68, 6.45, 34.58], [-1.4, 7.48, 34.2], [0.75, 5.07, 34.04], [-0.65, 7.06, 32.71], [0.01, 5.49, 32.54], [-1.26, 4.46, 32.16], [-2.14, 3.66, 31.99], [-2.98, 2.81, 31.82], [-4.53, 2.23, 31.47], [1.24, 5.38, 31.31], [-0.18, 7.34, 29.97], [1.13, 6.24, 29.82], [-1.61, 1.05, 29.54], [-3.5, 5.63, 29.12], [-2.49, 6.2, 28.79], [-1.32, 7.44, 28.69], [0.85, 5.11, 28.52], [-0.4, 7.24, 27.2], [0.34, 5.69, 26.95], [-0.95, 4.72, 26.29], [-1.94, 4.05, 26.49], [-2.89, 3.35, 26.67], [-4.37, 2.65, 26.21], [1.55, 5.56, 25.78], [-8.21, 4.71, 43.5], [-3.37, 9.27, 43.04], [-4.14, 7.8, 43.16], [-5.27, 7.33, 43.13], [-6.33, 6.78, 43.12], [-7.71, 5.95, 42.52], [-6.1, 3.19, 42.24], [-7.28, 5.37, 40.91], [-6.02, 4.19, 40.8], [-4.5, 4.92, 40.67], [-6.42, 9.63, 40.31], [-5.49, 10.31, 39.97], [-8.46, 5.46, 39.66], [-6.29, 3.07, 39.5], [-7.69, 5.07, 38.17], [-7.02, 3.5, 38.0], [-4.08, 8.44, 37.62], [-4.96, 7.64, 37.45], [-5.79, 6.79, 37.28], [-7.35, 6.22, 36.94], [-5.8, 3.39, 36.78], [-7.21, 5.39, 35.42], [-5.95, 4.23, 35.27], [-4.39, 4.81, 34.92], [-6.37, 9.64, 34.75], [-5.49, 10.43, 34.58], [-8.43, 5.49, 34.2], [-6.29, 3.08, 34.04], [-7.69, 5.07, 32.71], [-7.02, 3.5, 32.54], [-4.08, 8.44, 32.16], [-4.96, 7.64, 31.99], [-5.79, 6.79, 31.82], [-7.35, 6.22, 31.47], [-5.8, 3.39, 31.31], [-7.23, 5.37, 29.97], [-5.94, 4.22, 29.82], [-4.49, 5.0, 29.4], [-6.38, 9.57, 29.21], [-5.41, 10.25, 29.02], [-8.46, 5.45, 28.78], [-6.31, 3.01, 28.64], [-7.59, 5.08, 27.3], [-6.88, 3.52, 27.09], [-3.93, 8.32, 26.76], [-4.74, 7.54, 26.39], [-5.55, 6.67, 26.01], [-7.17, 6.44, 26.4], [-5.65, 3.66, 26.0], [1.64, 2.72, 43.5], [-10.41, 7.28, 43.04], [-11.18, 5.81, 43.16], [-8.09, 11.31, 43.13], [-9.14, 10.76, 43.12], [2.14, 3.96, 42.52], [-8.92, 7.17, 42.24], [-10.1, 9.35, 40.91], [-8.84, 8.17, 40.8], [-7.31, 8.9, 40.67], [-0.79, 1.67, 40.31], [0.14, 2.35, 39.97], [1.39, 3.47, 39.66], [-9.1, 7.05, 39.5], [2.16, 3.08, 38.17], [-9.84, 7.48, 38.0], [-11.11, 6.45, 37.62], [-7.77, 11.62, 37.45], [-8.6, 10.77, 37.28], [2.5, 4.22, 36.94], [-8.61, 7.37, 36.78], [-10.03, 9.37, 35.42], [-8.76, 8.21, 35.27], [-7.21, 8.79, 34.92], [-0.74, 1.68, 34.75], [0.14, 2.47, 34.58], [1.42, 3.5, 34.2], [-9.1, 7.06, 34.04], [2.16, 3.08, 32.71], [-9.84, 7.48, 32.54], [-11.11, 6.45, 32.16], [-7.77, 11.62, 31.99], [-8.6, 10.77, 31.82], [2.5, 4.22, 31.47], [-8.61, 7.37, 31.31], [-10.06, 9.34, 29.95], [-8.8, 8.18, 29.8], [-7.3, 8.82, 29.35], [-0.69, 1.73, 29.17], [0.24, 2.37, 28.76], [1.49, 3.51, 28.64], [-9.18, 7.0, 28.59], [-10.29, 9.13, 27.17], [-9.62, 7.55, 26.99], [-10.79, 6.44, 26.34], [-11.82, 5.91, 26.71], [-8.59, 11.3, 27.06], [2.8, 4.53, 26.2], [-8.34, 7.43, 25.9]], "relaxed_positions_A": [[-8.44, 5.98, 7.33], [-8.44, 8.96, 6.9], [-6.32, 8.96, 8.82], [-6.33, 5.97, 9.11], [-8.44, 5.97, 11.24], [-8.44, 8.95, 11.15], [-6.33, 8.96, 13.24], [-6.33, 5.97, 13.24], [-8.44, 5.97, 15.35], [-8.44, 8.96, 15.35], [-6.33, 8.96, 17.46], [-6.33, 5.97, 17.46], [-8.36, 6.05, 19.61], [-8.35, 8.96, 19.66], [-6.03, 9.12, 21.54], [-6.17, 6.14, 21.86], [-9.67, 6.2, 24.48], [-8.59, 10.05, 24.16], [-4.22, 5.98, 7.33], [-4.21, 8.96, 6.9], [-6.32, 2.99, 8.82], [-2.11, 5.97, 9.11], [-4.22, 5.97, 11.24], [-4.22, 8.95, 11.15], [-2.11, 8.96, 13.24], [-2.11, 5.97, 13.24], [-4.22, 5.97, 15.35], [-4.22, 8.96, 15.35], [-6.33, 2.99, 17.46], [-2.11, 5.97, 17.46], [-4.13, 5.89, 19.8], [-4.19, 8.94, 19.46], [-6.6, 3.3, 21.44], [-2.12, 5.68, 21.84], [-5.8, 4.45, 24.2], [-4.2, 9.47, 23.68], [0.0, 0.01, 7.33], [0.01, 2.99, 6.9], [-10.54, 8.96, 8.82], [-10.55, 5.97, 9.11], [0.0, 0.0, 11.24], [-0.0, 2.98, 11.15], [2.11, 2.99, 13.24], [-10.55, 5.97, 13.24], [0.0, 0.0, 15.35], [0.0, 2.99, 15.35], [2.11, 2.99, 17.46], [-10.55, 5.97, 17.46], [-8.42, 11.91, 19.55], [-0.01, 2.94, 19.45], [1.96, 2.93, 21.47], [-10.44, 6.05, 21.56], [2.46, 6.51, 24.2], [0.14, 2.48, 23.73], [0.0, 5.98, 7.33], [-4.21, 2.99, 6.9], [-2.1, 2.99, 8.82], [2.11, 5.97, 9.11], [0.0, 5.97, 11.24], [-4.22, 2.98, 11.15], [-2.11, 2.99, 13.24], [2.11, 5.97, 13.24], [0.0, 5.97, 15.35], [-4.22, 2.99, 15.35], [-2.11, 2.99, 17.46], [2.11, 5.97, 17.46], [-0.2, 5.95, 19.7], [-4.3, 2.95, 19.69], [-1.85, 2.9, 21.54], [2.04, 5.85, 21.44], [-0.01, 5.02, 24.41], [-4.07, 2.12, 23.77], [-1.18, 6.73, 43.54], [-0.56, 5.32, 43.08], [-1.33, 3.85, 43.2], [-2.46, 3.38, 43.17], [-3.52, 2.83, 43.15], [-0.68, 7.97, 42.56], [0.93, 5.21, 42.27], [-0.25, 7.38, 40.94], [1.01, 6.21, 40.83], [-1.69, 0.97, 40.71], [-3.61, 5.68, 40.35], [-2.68, 6.36, 40.0], [-1.43, 7.48, 39.69], [0.74, 5.09, 39.54], [-0.66, 7.09, 38.21], [0.01, 5.52, 38.04], [-1.27, 4.49, 37.66], [-2.15, 3.69, 37.49], [-2.98, 2.84, 37.32], [-4.54, 2.26, 36.97], [1.23, 5.41, 36.82], [-0.18, 7.41, 35.46], [1.09, 6.25, 35.31], [-1.58, 0.85, 34.96], [-3.56, 5.69, 34.79], [-2.68, 6.48, 34.61], [-1.4, 7.51, 34.23], [0.74, 5.1, 34.07], [-0.66, 7.09, 32.74], [0.01, 5.52, 32.57], [-1.27, 4.49, 32.19], [-2.15, 3.69, 32.02], [-2.98, 2.84, 31.85], [-4.54, 2.26, 31.5], [1.23, 5.41, 31.35], [-0.18, 7.38, 30.01], [1.13, 6.27, 29.84], [-1.61, 1.09, 29.61], [-3.47, 5.67, 29.17], [-2.46, 6.25, 28.83], [-1.31, 7.5, 28.7], [0.86, 5.16, 28.54], [-0.38, 7.3, 27.23], [0.34, 5.74, 26.97], [-0.94, 4.78, 26.32], [-1.92, 4.09, 26.51], [-2.86, 3.36, 26.67], [-4.36, 2.71, 26.22], [1.54, 5.59, 25.78], [-8.22, 4.74, 43.54], [-3.38, 9.3, 43.08], [-4.15, 7.83, 43.2], [-5.28, 7.36, 43.17], [-6.33, 6.81, 43.15], [-7.71, 5.98, 42.56], [-6.11, 3.22, 42.27], [-7.29, 5.39, 40.94], [-6.03, 4.22, 40.83], [-4.5, 4.95, 40.71], [-6.43, 9.66, 40.35], [-5.5, 10.34, 40.0], [-8.47, 5.49, 39.69], [-6.29, 3.1, 39.54], [-7.7, 5.1, 38.21], [-7.03, 3.53, 38.04], [-4.08, 8.47, 37.66], [-4.96, 7.67, 37.49], [-5.8, 6.82, 37.32], [-7.35, 6.24, 36.97], [-5.8, 3.42, 36.82], [-7.22, 5.42, 35.46], [-5.95, 4.26, 35.31], [-4.4, 4.83, 34.96], [-6.38, 9.67, 34.79], [-5.49, 10.46, 34.61], [-8.44, 5.52, 34.23], [-6.29, 3.11, 34.07], [-7.7, 5.1, 32.74], [-7.03, 3.53, 32.57], [-4.08, 8.47, 32.19], [-4.96, 7.67, 32.02], [-5.8, 6.82, 31.85], [-7.35, 6.24, 31.5], [-5.8, 3.42, 31.35], [-7.23, 5.41, 30.01], [-5.92, 4.27, 29.85], [-4.45, 5.05, 29.5], [-6.37, 9.61, 29.27], [-5.4, 10.29, 29.1], [-8.45, 5.48, 28.8], [-6.26, 3.08, 28.67], [-7.61, 5.12, 27.33], [-6.86, 3.58, 27.12], [-3.85, 8.36, 26.81], [-4.75, 7.64, 26.5], [-5.64, 6.86, 26.21], [-7.24, 6.49, 26.41], [-5.65, 3.72, 26.01], [1.63, 2.75, 43.54], [-10.42, 7.31, 43.08], [-11.18, 5.84, 43.2], [-8.09, 11.34, 43.17], [-9.15, 10.79, 43.15], [2.14, 3.99, 42.56], [-8.92, 7.2, 42.27], [-10.1, 9.37, 40.94], [-8.84, 8.2, 40.83], [-7.32, 8.93, 40.71], [-0.8, 1.7, 40.35], [0.13, 2.38, 40.0], [1.38, 3.5, 39.69], [-9.11, 7.08, 39.54], [2.15, 3.11, 38.21], [-9.84, 7.51, 38.04], [-11.12, 6.48, 37.66], [-7.78, 11.65, 37.49], [-8.61, 10.8, 37.32], [2.5, 4.25, 36.97], [-8.62, 7.4, 36.82], [-10.03, 9.4, 35.46], [-8.76, 8.24, 35.31], [-7.21, 8.81, 34.96], [-0.75, 1.71, 34.79], [0.13, 2.5, 34.61], [1.41, 3.53, 34.23], [-9.11, 7.09, 34.07], [2.15, 3.11, 32.74], [-9.84, 7.51, 32.57], [-11.12, 6.48, 32.19], [-7.78, 11.65, 32.02], [-8.61, 10.8, 31.85], [2.5, 4.25, 31.5], [-8.62, 7.4, 31.35], [-10.06, 9.38, 29.99], [-8.81, 8.21, 29.83], [-7.3, 8.86, 29.42], [-0.7, 1.77, 29.21], [0.24, 2.41, 28.81], [1.48, 3.54, 28.66], [-9.15, 7.05, 28.61], [-10.31, 9.14, 27.19], [-9.67, 7.55, 27.0], [-10.86, 6.42, 26.47], [-11.89, 5.92, 26.86], [-8.68, 11.33, 27.2], [2.78, 4.56, 26.25], [-8.47, 7.36, 25.84]], "largest_force_eV_per_A": 0.041}, "notes_on_the_results": {"warnings": ["The joined cell has rearranged, moving an atom of Li in LiI by 2.2 Å, and another search could end elsewhere."]}, "run_times": ["structure search with the learned potential PET-MAD and D3 (219 atoms): 1,080 s on 16 vCPUs (AMD EPYC).", "r²SCAN+rVV10 potentials and edges of a bulk crystal in our DFT code, 2 runs (2 to 14 atoms): 4 to 5 s each on 16 vCPUs (AMD EPYC).", "HSE06 band edges of a bulk crystal in our DFT code, 2 runs (2 to 14 atoms): 6 to 16 s each on 16 vCPUs (AMD EPYC).", "r²SCAN+rVV10 relaxation of a slab in our DFT code, 3 runs (72 to 219 atoms): 21 to 498 s each on 16 vCPUs (AMD EPYC).", "r²SCAN+rVV10 single point of a slab in our DFT code, 3 runs (72 to 219 atoms): 26 to 445 s each on 16 vCPUs (AMD EPYC, Intel Xeon)."]}